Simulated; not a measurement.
{"formula": "CsSb2Br7", "space_group": "P-1", "property": "Bader charges", "method": {"name": "r²SCAN+rVV10, with Bader's analysis of the density", "program": "our DFT code", "known_error": "In our tests on over 100 crystals, our DFT code's and VASP's mean charges of an element differed by 0.01 e in the median, and by about 0.3 e at most, in perchlorates, where our DFT code's match a calculation with all the electrons."}, "notes": ["Sites are numbered by element in the order of the structure's list, and are given only where an element's atoms differ by 0.05 e or more.", "A Bader charge is not an oxidation state: in a salt it's usually smaller, and in an alloy it also counts how the atoms share the space.", "Our own script averages the atoms' charges, and gives any maximum of the density on a bond between two like atoms of a non-metal or metalloid to those atoms.", "The values leave out spin–orbit coupling.", "The remaining notes are on the crystal's structure and ground state.", "The gap of a halide in r²SCAN+rVV10 is typically 25 to 35% too narrow, by our tests.", "With spin–orbit coupling a gap in r²SCAN+rVV10 is usually too narrow, so it needn't be nearer the real one than the gap without."], "structure": {"cell": {"a": 7.534, "b": 9.423, "c": 10.447, "alpha": 77.68, "beta": 84.51, "gamma": 76.98}, "sites": [["Cs", "2i", 0.1077, 0.1499, 0.1826], ["Sb", "2i", 0.1895, 0.2913, 0.5633], ["Sb", "2i", 0.3696, 0.6496, 0.1203], ["Br", "2i", 0.0087, 0.7804, 0.1624], ["Br", "2i", 0.1187, 0.6436, 0.558], ["Br", "2i", 0.2338, 0.0156, 0.5558], ["Br", "2i", 0.2562, 0.4823, 0.9424], ["Br", "2i", 0.3802, 0.8651, 0.9249], ["Br", "2i", 0.3883, 0.3428, 0.3449], ["Br", "2i", 0.4588, 0.8066, 0.2835]], "relaxed_in": "r²SCAN+rVV10", "starting_structure": "a guess, made by putting other elements into another crystal's structure, and relaxing or resizing it with learned potentials"}, "values": {"mean_charges_e": {"Cs": 0.87, "Sb": 1.42, "Br": -0.53}, "charges_of_unlike_sites_e": {"Br1": -0.57, "Br2": -0.51, "Br3": -0.49, "Br4": -0.57, "Br5": -0.5, "Br6": -0.52, "Br7": -0.53}, "mean_basin_volumes_Å3": {"Cs": 38.9, "Sb": 22.0, "Br": 38.3}}, "ground_state": {"method": "r²SCAN+rVV10", "program": "our DFT code", "energy_above_hull_meV_per_atom": 0, "magnetic_order": "none"}, "run_times": {"this_property": ["Our DFT code, r²SCAN+rVV10 single point with Bader charges (20 atoms, 60 k-points): 38 s on 16 vCPUs (Intel Xeon)."]}}